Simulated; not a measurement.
{"formula": "Ag6TaVSe8", "space_group": "P-4m2", "property": "orbital make-up of the electronic states", "method": {"name": "r²SCAN+rVV10, with Löwdin's projections of the states", "program": "our DFT code", "known_error": "In our tests on 61 crystals, our DFT code and VASP agreed within 0.05 eV on a centre and 1 point on a share nine times in ten, but another choice of orbitals often changes a share by 10 to 60% of itself, and typically moves a centre by 0.1 eV, or by 0.3 for an early metal's d and 0.7 for a metal's p."}, "notes": ["Our DFT code projects the states on free atoms' orbitals, made orthogonal by Löwdin's method, and our own script averages over energy, so counts and shares are approximate.", "A shell's centre is the mean energy of the middle 80% of its filled states, over all its element's atoms, and its marks are the means around their 10% and 90% points. Its count includes its share of the bonds, so a formally empty shell has one too.", "The shares of the highest filled and the lowest empty state are means over any states that are degenerate with them. Those within 0.3 eV can differ, since a flatter band nearby can outweigh that state.", "The rest of the states lies in shells that aren't named, such as most elements' outer s, or in no orbital, as between the atoms. Most metals' empty p shells aren't projected on, so their neighbours' counts and shares take in part of that weight.", "These states are calculated without spin–orbit coupling, which would split Se 4p and Ta 5d.", "The remaining notes are on the crystal's structure and ground state.", "r²SCAN+rVV10 puts Cu's and Ag's filled d levels too high, so such a compound's gap is typically 0.6 to 1.1 eV too narrow, and can close."], "values": {"filled_shells": {"Ag 4d": {"electrons_per_atom": 9.7, "centre_eV": -4.07, "lower_mark_eV": -5.2, "upper_mark_eV": -2.1}, "Ta 5d": {"electrons_per_atom": 3.9, "centre_eV": -3.21, "lower_mark_eV": null, "upper_mark_eV": -1.8}, "V 3d": {"electrons_per_atom": 3.8, "centre_eV": -2.52, "lower_mark_eV": -5.6, "upper_mark_eV": -1.3}, "Se 4p": {"electrons_per_atom": 4.6, "centre_eV": -3.04, "lower_mark_eV": -5.2, "upper_mark_eV": -0.7}}, "shares_within_0.3_eV_of_the_valence_band_top_percent": {"Se 4p": 72, "Ag 4d": 24, "the rest": 3}, "shares_within_0.3_eV_of_the_conduction_band_bottom_percent": {"V 3d": 70, "Se 4p": 20, "Ag 4d": 5, "Ta 5d": 1, "the rest": 4}, "shares_of_the_highest_filled_state_percent": {"Se 4p": 73, "Ag 4d": 25, "the rest": 2}, "shares_of_the_lowest_empty_state_percent": {"V 3d": 71, "Se 4p": 15, "Ag 4d": 5, "the rest": 8}}, "structure": {"cell": {"a": 8.651, "c": 6.121}, "sites": [["Ag", "1a", 0, 0, 0], ["Ag", "1b", 0.5, 0.5, 0], ["Ag", "4i", 0.2489, 0.2489, 0.5], ["Ta", "1c", 0.5, 0.5, 0.5], ["V", "1d", 0, 0, 0.5], ["Se", "4j", 0.2249, 0, 0.2743], ["Se", "4k", 0.2661, 0.5, 0.2669]], "relaxed_in": "r²SCAN+rVV10", "starting_structure": "a guess, made by putting other elements into another crystal's structure, and relaxing or resizing it with learned potentials"}, "ground_state": {"method": "r²SCAN+rVV10", "program": "our DFT code", "energy_above_hull_meV_per_atom": 44, "magnetic_order": "none"}, "notes_on_the_results": {"notes": ["Part of Ta 5d lies far down, among the s bands, which pull its lower mark down to −8.1 eV, so that isn't given as a value.", "Energies are from the valence-band top, and states are counted down to −12 eV, or −17 for Ta 5d, V 3d and Se 4p. A shell may have gaps between its marks, so its centre is a mean and needn't be a level. Weight in a distant band can pull a mark far out, and the centre too."]}, "run_times": {"this_property": ["Our DFT code, r²SCAN+rVV10 single point with density of states (16 atoms, 80 k-points, 441-point k-mesh for the density of states): 66 s on 16 vCPUs (AMD EPYC)."]}}